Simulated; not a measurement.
{"formula": "Gd5Lu3O12", "space_group": "I2_12_12_1", "property": "Bader charges", "method": {"name": "r²SCAN, with Bader's analysis of the density", "program": "our DFT code", "known_error": "In our tests on over 100 crystals, our DFT code's and VASP's mean charges of an element differed by 0.01 e in the median, and by about 0.3 e at most, in perchlorates, where our DFT code's match a calculation with all the electrons."}, "notes": ["A Bader charge is not an oxidation state: in a salt it's usually smaller, and in an alloy it also counts how the atoms share the space.", "Our own script averages the atoms' charges, and gives any maximum of the density on a bond between two like atoms of a non-metal or metalloid to those atoms.", "The remaining notes are on the crystal's structure and ground state.", "The gap in r²SCAN is typically 20 to 30% too narrow, by our tests.", "r²SCAN can choose the wrong magnetic order, or give one to a crystal that really has none."], "caution": "The crystal's structure or ground state is in some doubt; see the notes after the results.", "values": {"mean_charges_e": {"Gd": 2.12, "Lu": 2.19, "O": -1.43}, "mean_basin_volumes_Å3": {"Gd": 15.2, "Lu": 12.5, "O": 15.6}}, "structure": {"cell": {"a": 10.626, "b": 10.629, "c": 10.655}, "sites": [["Gd", "4a", 0.0332, 0, 0.25], ["Gd", "4b", 0.25, 0.4687, 0], ["Gd", "4b", 0.25, 0.9666, 0], ["Gd", "4c", 0, 0.25, 0.0314], ["Gd", "4c", 0, 0.25, 0.5353], ["Lu", "4a", 0.5344, 0, 0.25], ["Lu", "8d", 0.2475, 0.2498, 0.7514], ["O", "8d", 0.1081, 0.3505, 0.876], ["O", "8d", 0.1137, 0.1558, 0.3782], ["O", "8d", 0.1181, 0.1088, 0.6575], ["O", "8d", 0.1226, 0.3877, 0.1541], ["O", "8d", 0.1534, 0.379, 0.6152], ["O", "8d", 0.155, 0.1223, 0.1116]], "relaxed_in": "r²SCAN", "starting_structure": "a guess, made by putting other elements into another crystal's structure, and relaxing or resizing it with learned potentials"}, "ground_state": {"method": "r²SCAN", "program": "our DFT code", "energy_above_hull_meV_per_atom": 9, "magnetic_order": "ferrimagnetic", "kind_of_order_is_decided_in_this_method": false}, "notes_on_the_results": {"notes": ["The remaining notes are on the crystal's structure and ground state.", "The magnetic order is undecided, since the lowest states are too close to rank with confidence."]}, "run_times": {"this_property": ["Our DFT code, r²SCAN single point with Bader charges (40 atoms, 72 k-points, spin-polarised): 3.4 min on 16 vCPUs (AMD EPYC)."]}}